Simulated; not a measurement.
{"series": "Ordered monolayers: R = phenyl; bare rutile SnO₂(110); 2.33 molecules per nm²", "what_changes": "the head", "about": "These values are gathered from the members' own records, and the series may have further members that aren't given here. A pair of members is compared in the methods that have both. The methods disagree on it if two put it in opposite orders, each by more than any stated margin, and it's otherwise too close to tell if one is within that margin. Signs are counted likewise. A percentage is null where the mean size is within the margin. Agreement between methods doesn't show that they're right.", "quantities": [{"quantity": "the energy of the equation, per molecule, in eV", "methods_and_checks": ["Plane-wave PAW DFT in VASP 6.6.1, at 0 K with no vibrations. rev-vdW-DF2 relaxed the structures, and r²SCAN+rVV10, optB88-vdW and BEEF-vdW are single points on those. These calculations missed our marks against measured monolayers, as their changes of work function are off by 69 to 87%, mostly too negative, and their energies are unchecked. A second, harder search of 55 random layers found a packing over 0.1 eV lower for 3 of them, by up to 0.3 eV (16%). It moved their changes of work function, which depend strongly on the packing, by about 0.14 eV (12%) on average, and by up to 1.6 eV."], "members": [{"member": "R–COOH → RCOO* + H*", "rev-vdW-DF2": -2.68, "r²SCAN+rVV10": -3.11, "optB88-vdW": -2.86, "BEEF-vdW": -2.38}, {"member": "R–OH → RO* + H*", "rev-vdW-DF2": -2.21, "r²SCAN+rVV10": -2.55, "optB88-vdW": -2.41, "BEEF-vdW": -1.68}, {"member": "R–PO(OH)₂ → RPO₃H* + H*", "note": "Protons moved as it relaxed. In each cell the molecules have given 2 to the face, where by the equation they give 1. The values are of the relaxed structure.", "rev-vdW-DF2": -3.9, "r²SCAN+rVV10": -4.49, "optB88-vdW": -4.1, "BEEF-vdW": -3.26}, {"member": "R–SH → RS* + H*", "rev-vdW-DF2": -2.28, "r²SCAN+rVV10": -2.55, "optB88-vdW": -2.47, "BEEF-vdW": -1.88}, {"member": "R–SO₃H → RSO₃* + H*", "rev-vdW-DF2": -3.16, "r²SCAN+rVV10": -3.66, "optB88-vdW": -3.44, "BEEF-vdW": -2.78}], "agreement": {"margin": 0.1, "all methods": {"on_each_member's_sign": {"agree": 5, "disagree": 0}, "on_each_pair's_order": {"agree": 9, "disagree": 0, "too_close_to_tell": 1}}, "r²SCAN+rVV10 against rev-vdW-DF2": {"on_each_member's_sign": {"agree": 5, "disagree": 0}, "on_each_pair's_order": {"agree": 9, "disagree": 0, "too_close_to_tell": 1}, "mean_difference": -0.426, "mean_absolute_difference_as_percent_of_the_mean_size": 15.0, "mean_absolute_difference_in_changes_between_members_as_percent_of_their_mean_size": 18.8}, "optB88-vdW against rev-vdW-DF2": {"on_each_member's_sign": {"agree": 5, "disagree": 0}, "on_each_pair's_order": {"agree": 9, "disagree": 0, "too_close_to_tell": 1}, "mean_difference": -0.21, "mean_absolute_difference_as_percent_of_the_mean_size": 7.4, "mean_absolute_difference_in_changes_between_members_as_percent_of_their_mean_size": 4.9}, "BEEF-vdW against rev-vdW-DF2": {"on_each_member's_sign": {"agree": 5, "disagree": 0}, "on_each_pair's_order": {"agree": 9, "disagree": 0, "too_close_to_tell": 1}, "mean_difference": 0.45, "mean_absolute_difference_as_percent_of_the_mean_size": 15.8, "mean_absolute_difference_in_changes_between_members_as_percent_of_their_mean_size": 19.5}}}, {"quantity": "the change of work function, in eV", "methods_and_checks": ["Plane-wave PAW DFT in VASP 6.6.1, at 0 K with no vibrations. rev-vdW-DF2 relaxed the structures, and r²SCAN+rVV10, optB88-vdW and BEEF-vdW are single points on those. These calculations missed our marks against measured monolayers, as their changes of work function are off by 69 to 87%, mostly too negative, and their energies are unchecked. A second, harder search of 55 random layers found a packing over 0.1 eV lower for 3 of them, by up to 0.3 eV (16%). It moved their changes of work function, which depend strongly on the packing, by about 0.14 eV (12%) on average, and by up to 1.6 eV."], "members": [{"member": "R–COOH → RCOO* + H*", "rev-vdW-DF2": -2.47, "r²SCAN+rVV10": -2.57, "optB88-vdW": -2.48, "BEEF-vdW": -2.42}, {"member": "R–OH → RO* + H*", "rev-vdW-DF2": -1.38, "r²SCAN+rVV10": -1.41, "optB88-vdW": -1.39, "BEEF-vdW": -1.34}, {"member": "R–PO(OH)₂ → RPO₃H* + H*", "note": "Protons moved as it relaxed. In each cell the molecules have given 2 to the face, where by the equation they give 1. The values are of the relaxed structure.", "rev-vdW-DF2": -1.41, "r²SCAN+rVV10": -1.44, "optB88-vdW": -1.41, "BEEF-vdW": -1.31}, {"member": "R–SH → RS* + H*", "rev-vdW-DF2": -1.19, "r²SCAN+rVV10": -0.98, "optB88-vdW": -1.2, "BEEF-vdW": -1.08}, {"member": "R–SO₃H → RSO₃* + H*", "rev-vdW-DF2": -1.42, "r²SCAN+rVV10": -1.46, "optB88-vdW": -1.42, "BEEF-vdW": -1.38}], "agreement": {"margin": 0.3, "all methods": {"on_each_member's_sign": {"agree": 5, "disagree": 0}, "on_each_pair's_order": {"agree": 4, "disagree": 0, "too_close_to_tell": 6}}, "r²SCAN+rVV10 against rev-vdW-DF2": {"on_each_member's_sign": {"agree": 5, "disagree": 0}, "on_each_pair's_order": {"agree": 4, "disagree": 0, "too_close_to_tell": 6}, "mean_difference": 0.002, "mean_absolute_difference_as_percent_of_the_mean_size": 5.2, "mean_absolute_difference_in_changes_between_members_as_percent_of_their_mean_size": 24.2}, "optB88-vdW against rev-vdW-DF2": {"on_each_member's_sign": {"agree": 5, "disagree": 0}, "on_each_pair's_order": {"agree": 4, "disagree": 0, "too_close_to_tell": 6}, "mean_difference": -0.006, "mean_absolute_difference_as_percent_of_the_mean_size": 0.4, "mean_absolute_difference_in_changes_between_members_as_percent_of_their_mean_size": 1.2}, "BEEF-vdW against rev-vdW-DF2": {"on_each_member's_sign": {"agree": 5, "disagree": 0}, "on_each_pair's_order": {"agree": 4, "disagree": 0, "too_close_to_tell": 6}, "mean_difference": 0.068, "mean_absolute_difference_as_percent_of_the_mean_size": 4.3, "mean_absolute_difference_in_changes_between_members_as_percent_of_their_mean_size": 7.7}}}]}